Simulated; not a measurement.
{"property": "segregation of a dopant, solute or vacancy to a planar fault", "host": "Nb", "host_structure": "bcc", "fault": "top of the slip by 1/2[1 -1 1] on (1 1 0)", "guest": "Os on a site of Nb", "series": ["Guests on sites of Nb at the top of the slip by 1/2[1 -1 1] on (1 1 0) in bcc Nb"], "definition": "A segregation energy is that of the cell with the guest at a site, less that with it at the reference, 10.6 Å from the fault's middle. A negative one means that the fault binds the guest. The crystal has slipped by 0.50 of the vector, where its energy is highest, so a negative one lowers the barrier to slip.", "method": "r²SCAN, with plane waves and PAW, in a fixed periodic cell of 108 sites, in which the faults lie 21 Å apart and the guest 9.3 Å from its images. The learned potential PET-MAD, which knows no charge, relaxed 15 starts, with the guest or its neighbours pushed off each site. r²SCAN relaxed every atom, from each ideal site, keeping each start's symmetry, with each atomic plane's centre held sideways. The plane waves faded out smoothly about a cutoff of 540 eV, with Gaussian smearing of 0.2 eV, and energies are taken to zero width. It was relaxed on 4×3×1 k-points, and its energy is on 7×6×2 (generalised). The DFT code's search for lower electronic states ran on each final structure, on the coarser mesh, and included magnetic ones. PBEsol and RPBE repeated the main sites as single points on r²SCAN's structures, at 330 and 330 eV. The structures were scaled by 0.991 for PBEsol and 1.008 for RPBE, which brings the pure host to that functional's own volume. There is no spin–orbit coupling, and no vibration or temperature. Neighbours are listed out to 3.49 Å, or to 1.22 times the nearest one's distance if that is more.", "known_errors": "These segregation energies haven't been checked against measurements. Wider or longer cells, or denser k-meshes, moved the energies of ten substitutional solutes in nonmagnetic elemental metals by 0.005 eV (5%) on average, and at most by 0.02. Larger cells weren't tried in compounds. A search with three times the starts and no symmetry changed one of 13 cases drawn at random, none of them an interstitial, by over 0.01 eV. That was Ni in TiN, by 0.06, which can leave its site in several directions. A metal's expansion is an estimate, corrected by the finer mesh's stress and a guessed stiffness, and can differ by 0.05 Å from its relaxed structure's.", "segregation_energy_on_the_site_nearest_the_fault's_middle_eV": {"r2SCAN": 0.362, "PBEsol": 0.383, "RPBE": 0.329}, "agreement": "The methods agree on the sign. They span 0.054, or 15% of their mean size.", "lowest_site_near_the_fault": {"height_ang": -5.91, "segregation_energy_eV": {"r2SCAN": 0.007, "PBEsol": 0.01, "RPBE": 0.008}}, "sites": [{"height_ang": -1.25, "segregation_energy_eV": {"r2SCAN": 0.362, "PBEsol": 0.383, "RPBE": 0.329}, "r2SCAN": {"without_the_guest": {"neighbours_ang": "4 Nb at 2.861, 2 Nb at 2.868, 2 Nb at 2.882, 2 Nb at 3.304, 2 Nb at 3.310", "bader_charge_e": -0.02}, "neighbours_ang": "2 Nb at 2.679, 2 Nb at 2.728, 1 Nb at 2.846, 1 Nb at 2.851, 1 Nb at 2.862, 1 Nb at 2.873, 2 Nb at 3.238, 1 Nb at 3.317, 1 Nb at 3.327", "move_off_the_site_ang": 0.15, "bader_charge_e": -1.84, "segregation_on_the_coarser_mesh_eV": 0.351}}, {"height_ang": -3.6, "segregation_energy_eV": {"r2SCAN": 0.184, "PBEsol": 0.179, "RPBE": 0.164}, "r2SCAN": {"without_the_guest": {"neighbours_ang": "2 Nb at 2.846, 4 Nb at 2.861, 2 Nb at 2.868, 2 Nb at 3.291, 2 Nb at 3.304, 2 Nb at 3.310", "bader_charge_e": 0.02}, "neighbours_ang": "2 Nb at 2.779, 1 Nb at 2.798, 1 Nb at 2.803, 1 Nb at 2.810, 3 Nb at 2.817, 2 Nb at 3.282, 2 Nb at 3.303, 2 Nb at 3.311", "move_off_the_site_ang": 0.01, "bader_charge_e": -1.85, "segregation_on_the_coarser_mesh_eV": 0.182}}, {"height_ang": -5.91, "segregation_energy_eV": {"r2SCAN": 0.007, "PBEsol": 0.01, "RPBE": 0.008}, "r2SCAN": {"without_the_guest": {"neighbours_ang": "2 Nb at 2.846, 6 Nb at 2.862, 2 Nb at 3.291, 4 Nb at 3.305", "bader_charge_e": 0.01}, "neighbours_ang": "2 Nb at 2.791, 4 Nb at 2.798, 2 Nb at 2.809, 2 Nb at 3.289, 2 Nb at 3.300, 2 Nb at 3.307", "move_off_the_site_ang": 0.01, "bader_charge_e": -1.87, "segregation_on_the_coarser_mesh_eV": 0.009}}, {"height_ang": -8.25, "segregation_energy_eV": {"r2SCAN": 0.003}, "r2SCAN": {"without_the_guest": {"neighbours_ang": "8 Nb at 2.862, 6 Nb at 3.305", "bader_charge_e": 0.0}, "neighbours_ang": "2 Nb at 2.795, 6 Nb at 2.802, 4 Nb at 3.302, 2 Nb at 3.308", "move_off_the_site_ang": 0.0, "bader_charge_e": -1.88, "segregation_on_the_coarser_mesh_eV": 0.004}}, {"height_ang": -10.59, "role": "the reference", "stands_at_eV": 0.0, "r2SCAN": {"without_the_guest": {"neighbours_ang": "8 Nb at 2.861, 6 Nb at 3.304", "bader_charge_e": 0.0}, "neighbours_ang": "4 Nb at 2.796, 4 Nb at 2.803, 4 Nb at 3.300, 2 Nb at 3.308", "move_off_the_site_ang": 0.0, "bader_charge_e": -1.87}}], "change_in_the_fault's_energy_for_each_percent_of_those_sites_mJ_per_m2": {"about": "It's an estimate for dilute guests spread at random, with no segregation. One part sums the energies on the 6 atomic planes of Nb nearest the fault, and is uncertain by about 0.6, from the reference alone. The other is from the fault's own stress, as each per cent changes the lattice by −0.1%, taken as alike along all axes.", "r2SCAN": 21.1, "its_parts": {"from_the_sites": 23.0, "from_the_lattice": -1.9}}, "relaxation_volume_at_the_reference_from_the_cell's_pressure_r2SCAN_ang3": -5.5, "clean_fault_r2SCAN": {"energy_mJ_per_m2": 670, "expansion_along_the_normal_ang": 0.15, "volume_for_each_site_ang3": 18.16}, "perfect_crystal_r2SCAN": {"space_group": "Im-3m (229)", "unstrained_cell_to_which_the_indices_refer": {"a_ang": 3.304, "b_ang": 3.304, "c_ang": 3.304, "alpha": 90.0, "beta": 90.0, "gamma": 90.0}, "bulk_modulus_at_fixed_shape_and_sites_GPa": 174}, "structures_r2SCAN": {"about": "The atoms are those nearest the guest, in Å from it, with z along the fault's normal.", "cell_ang": [[7.629, -5.395, 0.0], [1.907, 10.79, 0.0], [-1.431, 0.0, 21.181]], "at_a_height_of_-1.25_ang": ["Os 0.000 0.000 0.000", "Nb -0.904 2.515 0.148", "Nb 0.896 -2.523 0.153", "Nb 0.954 1.320 -2.186", "Nb -0.961 -1.329 -2.182", "Nb 2.844 0.014 0.100", "Nb -2.849 -0.033 0.100", "Nb -1.352 -0.021 2.523", "Nb 1.360 -0.005 2.531", "Nb -1.924 1.346 -2.229", "Nb 1.923 -1.361 -2.223", "Nb 1.917 2.701 0.174", "Nb -1.927 -2.706 0.175", "Nb 0.451 2.756 2.663", "Nb -0.464 -2.790 2.666", "Nb 2.379 -2.737 2.605", "Nb -2.386 2.737 2.604", "Nb -0.001 -0.007 -4.539", "Nb 0.008 4.027 -2.180", "Nb -0.023 -4.032 -2.172", "Nb 3.830 1.342 -2.171", "Nb -3.843 -1.352 -2.169", "Nb -3.817 2.685 0.131", "Nb -4.242 -0.006 2.626", "Nb 3.321 2.682 2.672", "Nb -3.338 -2.677 2.670", "Nb -0.488 1.343 4.947", "Nb 0.478 -1.357 4.948"], "at_the_reference": ["Os 0.000 0.000 0.000", "Nb 0.936 1.321 2.280", "Nb 0.935 1.322 -2.279", "Nb -0.935 -1.322 2.279", "Nb -0.936 -1.321 -2.280", "Nb -0.935 2.642 0.000", "Nb 2.803 0.000 0.000", "Nb 0.935 -2.642 0.000", "Nb -2.803 0.000 0.000", "Nb -1.910 1.351 2.328", "Nb 1.910 -1.351 -2.328", "Nb -1.911 1.350 -2.329", "Nb 1.911 -1.350 2.329", "Nb 1.910 2.700 0.001", "Nb -1.910 -2.700 -0.001", "Nb 0.000 0.001 -4.663", "Nb 0.000 -0.001 4.663", "Nb -0.003 4.044 2.323", "Nb -0.002 4.044 -2.323", "Nb 0.002 -4.044 2.323", "Nb 0.003 -4.044 -2.323", "Nb 3.815 1.347 2.323", "Nb 3.816 1.347 -2.322", "Nb -3.816 -1.347 2.322", "Nb -3.815 -1.347 -2.323", "Nb 3.815 -2.697 0.000"]}, "run_times": ["r²SCAN relaxation of the perfect crystal, in the DFT code (1 atoms): 10 s on 8 vCPUs (AMD EPYC).", "r²SCAN single points of the perfect crystal, in the DFT code (9 atoms): 92 s on 8 vCPUs (AMD EPYC).", "r²SCAN relaxations and single points along a slip, in the DFT code (9 atoms): 544 s on 16 vCPUs (AMD EPYC).", "a search of a guest's sites and forms on the learned potential PET-MAD (108 atoms): 28 s on 16 vCPUs (Intel Xeon).", "r²SCAN runs of the wide cell without a guest, in the DFT code, 2 runs (108 atoms): 439 to 688 s each on 16 vCPUs (AMD EPYC).", "r²SCAN relaxation and single point of a guest at one site, in the DFT code, 5 runs (108 atoms): 2,745 to 7,819 s each on 16 vCPUs (AMD EPYC 9755, Intel Xeon).", "PBEsol search for the perfect crystal's volume, in the DFT code (1 atoms): 4 s on 8 vCPUs (AMD EPYC).", "PBEsol single points on r²SCAN's structures, in the DFT code, 4 runs (108 atoms): 663 to 758 s each on 16 vCPUs (AMD EPYC 9755, Intel Xeon Platinum 8488C).", "RPBE search for the perfect crystal's volume, in the DFT code (1 atoms): 4 s on 8 vCPUs (AMD EPYC).", "RPBE single points on r²SCAN's structures, in the DFT code, 4 runs (108 atoms): 641 to 766 s each on 16 vCPUs (AMD EPYC 9755, Intel Xeon 6975P-C)."]}